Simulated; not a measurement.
{"material": "C2/c Y₂SiO₅(11-1) on P-42₁m BaTe₃(101)", "family": "junctions of semiconductors and insulators", "design": {"substrate": "BaTe3", "film": "Y2SiO5", "fit": 1}, "method": "One abrupt interface between two stoichiometric slabs in vacuum, at 0 K, with the film strained to the substrate. Indices are on the axes of each space group's standard setting. Each crystal was relaxed beforehand in r²SCAN+rVV10 in VASP. The learned potential PET-MAD ranked its faces and endings, and with D3 chose the arrangement, and but for magnetic metals and some other magnets set the film's thinning and inner displacements and each slab's far face, which DFT holds as they are. r²SCAN+rVV10 in our DFT code (PAW, 480 eV, dipole correction) relaxed up to 6 Å on each side of the interface, and the same atoms of each slab alone, for up to three pairs of endings. The values are those of the pair with the highest work of separation less the cost of its two cuts, which is the potential's less what the bare slabs gain in DFT. Band edges are those of the unstrained bulk crystals in HSE06, plus any spin–orbit shift from r²SCAN in VASP, lined up by the atoms' potentials in each slab's middle, and followed to the interface along any field there.", "check_against_measurements": {"summary": "The valence offsets were compared with published measurements on 103 pairs, whatever face was measured, and the conduction offsets on 40, many of them derived from measured gaps. They were 0.91 and 0.93 eV off (root mean square). Half of the valence offsets were within 0.38 eV, but 19 missed by over 1 eV, and the worst by 3.9 eV. Sorted afterwards, those with a face that is said to be made neutral by a partly filled plane, or with a warning of a field, did no better than predicting no change, and those with a gap of over 6 eV were about 1.2 eV off. The work and the dipole are unchecked. About a fifth of the library was added after this comparison: most of its magnets, ordered alloys and semimetals, every crystal of over 24 atoms, and those with Pr, Nd or a noble gas.", "properties": {"valence offset": {"bar": "missed, with a mean error in a change of 0.92 eV, against a bar of 0.35 and 1.76 for predicting no change", "least_change_taken_as_resolved": "0.95 eV"}, "conduction offset": {"bar": "missed, with a mean error in a change of 0.70 eV, against a bar of 0.35 and 1.42 for predicting no change", "least_change_taken_as_resolved": "0.95 eV"}}}, "known_limit": "Our DFT code often warns that a k-mesh, which is shifted off Γ, lacks the crystal's symmetry. For 107 bulk crystals with that warning, the HSE06 gaps were within 0.1 eV of VASP's. Its effect on the slabs is untested.", "warnings": ["Only those faces of Y₂SiO₅ that have small cells were tried, so it may have one of lower energy.", "Nothing tests how far the two crystals would react in time, or whether this interface could be grown. Other faces, endings or oxygen contents can give very different values."], "caution": "Some of these results are doubtful; see the notes after them.", "substrate": {"formula": "BaTe3", "space_group": "P-42_1m", "lattice_lengths_A": [7.971, 7.971, 4.426], "face": "(101)", "cells_in_the_ending": 1, "outer_planes_before_relaxing": "Te, Ba at 0.8 Å, Te at 1.2 Å, Te at 1.6 Å", "on_the_relaxed_bare_face": "each element's outermost atom lies at a depth of 0.0 Å for Te and 1.1 Å for Ba", "hse06_gap_eV": 1.38, "r2scan_rvv10_gap_without_spin_orbit_coupling_eV": 1.07, "spin_orbit_coupling_included": true, "bare_ionisation_energy_eV": 5.09, "bare_electron_affinity_eV": 3.71}, "film": {"formula": "Y2SiO5", "space_group": "C2/c", "lattice_lengths_A": [14.412, 6.704, 10.377], "face": "(11-1)", "cells_in_the_ending": 1, "outer_planes_before_relaxing": "YO₂, YSiO₃ at 0.9 Å, Y₂O at 1.6 Å, O₂ at 2.1 Å (the cut goes through a plane of YO₃, and leaves it partly filled, with YO₂)", "on_the_relaxed_bare_face": "each element's outermost atom lies at a depth of 0.0 Å for O, 0.4 Å for Y and 1.1 Å for Si", "note": "The lattice lengths are the unstrained crystal's, and the bare levels the strained film's.", "hse06_gap_eV": 6.56, "r2scan_rvv10_gap_without_spin_orbit_coupling_eV": 5.42, "spin_orbit_coupling_included": true, "bare_ionisation_energy_eV": 6.92, "bare_electron_affinity_eV": 0.36}, "fit": "1 cell of Y₂SiO₅(11-1) on 1 of BaTe₃(101), with [1-10] along [010], in 72.7 Å² and 176 atoms; the film is strained by +0.4% and −4.5% in the plane and +1.2% along its normal", "values": {"valence_offset_eV": -2.52, "conduction_offset_eV": 2.66, "work_of_separation_J_per_m2": 1.02, "shortest_distance_across_A": 2.45, "interface_dipole_eV": -0.7, "alignment": "straddling (type I), with the lower conduction edge in BaTe₃ and the higher valence edge in BaTe₃"}, "standard_errors": {}, "definitions": {"valence_offset_eV": "The film's valence edge less the substrate's.", "conduction_offset_eV": "The film's conduction edge less the substrate's.", "work_of_separation_J_per_m2": "The energy to part the interface into two relaxed slabs, with the film still strained.", "shortest_distance_across_A": "The shortest distance between an atom of the substrate and one of the film.", "interface_dipole_eV": "How far joining raises the film's levels against the substrate's, from where a common vacuum level puts them."}, "search": ["the learned potential PET-MAD, with D3's dispersion, relaxed 32 placings, and has a work of separation of 1.08 J/m² for this one", "BaTe₃ ends, before relaxing and in one cell of its face, in Te, Ba at 0.8 Å, Te at 1.2 Å, Te at 1.6 Å", "Y₂SiO₅ ends, before relaxing and in one cell of its face, in YO₂, YSiO₃ at 0.9 Å, Y₂O at 1.6 Å, O₂ at 2.1 Å (the cut goes through a plane of YO₃, and leaves it partly filled, with YO₂)"], "other_endings": [], "bonding": "shortest distance across 2.45 Å (O–Ba, the film's atom first); contacts within 1.17 times their covalent radii and 0.7 Å of both atoms' shortest: O–Ba 4.1 per nm² at 2.45–2.75 Å, Y–Te 9.6 per nm² at 3.17–3.83 Å", "structure": {"cell_A": [[7.971, 0.0, 0.0], [0.0, 9.117, 0.0], [0.0, 0.0, 60.48]], "symbols": "Te Ba Te Te Te Te Ba Te Te Ba Te Te Te Te Ba Te Te Ba Te Te Te Te Ba Te Te Ba Te Te Te Te Ba Te Te Ba Te Te Te Te Ba Te Te Ba Te Te Te Te Ba Te O O Y O O Y O Si O Y Y O O O Si O O Si O O O Y Y O Si O Y O O Y O O O O Y O O Y O Si O Y Y O O O Si O O Si O O O Y Y O Si O Y O O Y O O O O Y O O Y O Si O Y Y O O O Si O O Si O O O Y Y O Si O Y O O Y O O O O Y O O Y O Si O Y Y O O O Si O O Si O O O Y Y O Si O Y O O Y O O", "substrate_atoms": 48, "positions_from_the_learned_potential_A": [[5.62, 1.04, 7.39], [4.07, 7.28, 8.57], [0.13, 6.87, 8.87], [2.45, 4.04, 8.93], [6.36, 4.74, 9.36], [4.15, 1.9, 9.59], [7.95, 1.72, 10.12], [1.68, 7.64, 11.07], [5.69, 8.21, 11.45], [3.98, 5.02, 12.13], [0.01, 4.83, 12.6], [2.38, 1.94, 12.92], [6.37, 2.65, 13.27], [3.99, 8.86, 13.59], [0.0, 8.6, 14.06], [1.6, 5.44, 14.82], [5.59, 6.11, 15.23], [3.99, 2.96, 16.0], [0.0, 2.7, 16.46], [2.38, 8.91, 16.79], [6.37, 0.5, 17.14], [3.99, 6.71, 17.46], [0.0, 6.45, 17.93], [1.6, 3.3, 18.69], [5.59, 3.97, 19.1], [3.99, 0.81, 19.86], [0.0, 0.55, 20.33], [2.38, 6.76, 20.66], [6.37, 7.46, 21.01], [3.99, 4.56, 21.33], [0.0, 4.3, 21.8], [1.6, 1.15, 22.56], [5.59, 1.82, 22.97], [3.99, 7.78, 23.73], [0.0, 7.52, 24.2], [2.38, 4.62, 24.53], [6.28, 5.31, 24.88], [4.0, 2.43, 25.18], [7.88, 2.17, 25.67], [1.62, 8.17, 26.41], [5.68, 8.84, 26.96], [4.01, 5.92, 28.19], [7.75, 5.44, 27.6], [2.38, 2.69, 28.1], [6.37, 3.28, 28.78], [4.04, 0.62, 28.99], [0.61, 0.11, 29.77], [1.06, 5.79, 30.14], [6.59, 6.99, 53.09], [3.9, 2.58, 52.85], [7.08, 9.0, 52.72], [3.11, 5.07, 51.83], [5.58, 4.68, 52.25], [4.47, 6.83, 52.16], [0.67, 1.38, 52.19], [4.22, 3.87, 51.96], [5.21, 9.0, 51.8], [7.37, 5.64, 51.45], [3.43, 1.11, 51.33], [2.6, 8.06, 51.32], [7.9, 8.07, 50.92], [0.4, 3.77, 50.93], [0.39, 2.17, 50.81], [4.2, 3.23, 50.42], [5.58, 6.67, 50.3], [1.4, 7.68, 50.29], [1.16, 6.11, 50.02], [1.74, 1.92, 49.88], [7.02, 1.66, 50.03], [6.24, 8.76, 49.44], [2.27, 4.24, 49.53], [4.35, 0.71, 49.23], [5.25, 6.03, 48.81], [1.5, 8.35, 48.81], [5.4, 2.65, 48.61], [3.68, 5.86, 48.6], [6.17, 4.71, 48.7], [2.55, 0.99, 47.97], [5.98, 7.12, 47.84], [3.42, 3.0, 47.72], [1.25, 4.71, 47.51], [6.66, 0.56, 47.35], [2.08, 6.76, 47.26], [6.45, 2.97, 46.57], [0.96, 1.86, 46.63], [7.22, 5.04, 46.67], [3.26, 8.5, 46.52], [7.36, 1.65, 46.37], [0.27, 6.93, 46.02], [2.35, 3.49, 45.81], [6.36, 8.04, 45.75], [5.54, 5.97, 45.44], [2.84, 5.84, 45.31], [3.33, 1.57, 45.15], [3.23, 9.09, 45.01], [7.07, 1.07, 44.85], [0.42, 4.39, 44.74], [4.27, 5.48, 44.58], [4.17, 3.89, 44.44], [4.65, 8.74, 44.27], [1.96, 8.61, 44.15], [1.14, 6.53, 43.84], [5.15, 1.97, 43.77], [7.23, 7.65, 43.57], [0.14, 3.81, 43.23], [4.24, 6.08, 43.07], [0.28, 0.42, 42.93], [6.54, 3.59, 42.95], [1.05, 2.49, 43.03], [5.42, 7.81, 42.33], [0.84, 4.89, 42.24], [6.24, 0.74, 42.08], [4.12, 2.44, 41.85], [1.55, 7.4, 41.69], [4.94, 4.48, 41.6], [1.34, 0.69, 40.91], [3.82, 8.7, 40.97], [2.11, 2.76, 41.01], [6.12, 6.22, 40.86], [2.25, 8.49, 40.71], [3.13, 4.65, 40.36], [5.21, 1.21, 40.16], [1.25, 5.76, 40.09], [0.43, 3.69, 39.79], [5.71, 3.56, 39.66], [6.19, 8.41, 39.49], [6.09, 6.81, 39.35], [1.96, 7.91, 39.2], [3.28, 2.11, 39.08], [7.14, 3.2, 38.92], [7.03, 1.61, 38.79], [7.52, 6.46, 38.62], [4.82, 6.33, 38.49], [4.0, 4.26, 38.18], [0.04, 8.81, 38.12], [2.12, 5.37, 37.91], [3.0, 1.53, 37.57], [7.1, 3.8, 37.41], [3.14, 7.26, 37.27], [1.43, 1.31, 37.3], [3.91, 0.21, 37.38], [0.31, 5.54, 36.67], [3.7, 2.61, 36.58], [1.14, 7.58, 36.42], [6.97, 0.2, 36.2], [4.35, 5.19, 36.05], [7.85, 2.21, 35.96], [4.2, 7.6, 35.23], [6.67, 6.44, 35.34], [4.94, 0.58, 35.39], [1.08, 3.94, 35.18], [5.1, 6.27, 35.08], [5.98, 2.51, 34.78], [0.07, 8.06, 34.42], [4.06, 3.55, 34.45], [3.29, 1.46, 33.96], [0.62, 1.3, 33.99], [1.21, 6.18, 33.92], [1.04, 4.6, 33.69], [4.81, 5.67, 33.57], [6.07, 0.04, 33.56], [2.0, 1.0, 33.1], [1.85, 8.51, 32.91], [2.46, 4.26, 32.93], [7.73, 4.12, 32.84], [6.79, 2.09, 32.72], [3.02, 6.68, 32.46], [5.03, 3.25, 32.23], [5.95, 8.47, 32.07], [1.84, 1.71, 31.65], [6.12, 5.26, 31.7], [4.47, 8.06, 31.66], [6.96, 7.22, 32.23], [3.25, 3.41, 31.05], [6.58, 0.53, 31.14], [4.15, 5.41, 30.73]], "relaxed_positions_A": [[5.62, 1.04, 7.39], [4.07, 7.28, 8.57], [0.13, 6.87, 8.87], [2.45, 4.04, 8.93], [6.36, 4.74, 9.36], [4.15, 1.9, 9.59], [7.95, 1.72, 10.12], [1.68, 7.64, 11.07], [5.69, 8.21, 11.45], [3.98, 5.02, 12.13], [0.01, 4.83, 12.6], [2.38, 1.94, 12.92], [6.37, 2.65, 13.27], [3.99, 8.86, 13.59], [0.0, 8.6, 14.06], [1.6, 5.44, 14.82], [5.59, 6.11, 15.23], [3.99, 2.96, 16.0], [0.0, 2.7, 16.46], [2.38, 8.91, 16.79], [6.37, 0.5, 17.14], [3.99, 6.71, 17.46], [0.0, 6.45, 17.93], [1.6, 3.3, 18.69], [5.59, 3.97, 19.1], [3.99, 0.81, 19.86], [0.0, 0.55, 20.33], [2.38, 6.76, 20.66], [6.37, 7.46, 21.01], [3.99, 4.56, 21.33], [0.0, 4.3, 21.8], [1.6, 1.15, 22.56], [5.59, 1.82, 22.97], [3.99, 7.78, 23.73], [0.0, 7.52, 24.2], [2.38, 4.62, 24.53], [6.28, 5.33, 24.86], [3.99, 2.42, 25.16], [7.88, 2.15, 25.66], [1.6, 8.14, 26.43], [5.66, 8.83, 26.99], [4.0, 5.9, 28.19], [7.72, 5.42, 27.64], [2.38, 2.66, 28.1], [6.35, 3.26, 28.79], [4.02, 0.6, 29.0], [0.6, 0.12, 29.8], [1.05, 5.8, 30.11], [6.59, 7.0, 53.1], [3.9, 2.58, 52.86], [7.09, 9.01, 52.73], [3.11, 5.08, 51.84], [5.58, 4.69, 52.26], [4.47, 6.84, 52.17], [0.67, 1.38, 52.2], [4.22, 3.87, 51.97], [5.21, 9.0, 51.81], [7.37, 5.65, 51.46], [3.43, 1.12, 51.34], [2.61, 8.06, 51.33], [7.9, 8.07, 50.93], [0.4, 3.78, 50.94], [0.39, 2.17, 50.82], [4.2, 3.23, 50.43], [5.58, 6.67, 50.3], [1.4, 7.69, 50.3], [1.16, 6.12, 50.03], [1.75, 1.92, 49.89], [7.02, 1.67, 50.04], [6.24, 8.77, 49.45], [2.27, 4.24, 49.54], [4.36, 0.71, 49.24], [5.25, 6.04, 48.82], [1.5, 8.35, 48.82], [5.4, 2.65, 48.62], [3.68, 5.86, 48.61], [6.17, 4.72, 48.71], [2.55, 1.0, 47.98], [5.98, 7.12, 47.85], [3.42, 3.0, 47.73], [1.25, 4.72, 47.52], [6.66, 0.57, 47.36], [2.08, 6.77, 47.27], [6.45, 2.98, 46.58], [0.96, 1.87, 46.64], [7.22, 5.04, 46.68], [3.26, 8.5, 46.53], [7.36, 1.65, 46.37], [0.27, 6.93, 46.03], [2.35, 3.49, 45.82], [6.36, 8.05, 45.76], [5.54, 5.97, 45.45], [2.85, 5.84, 45.32], [3.33, 1.57, 45.16], [3.23, 9.1, 45.02], [7.07, 1.08, 44.86], [0.42, 4.39, 44.75], [4.28, 5.49, 44.59], [4.17, 3.89, 44.45], [4.66, 8.74, 44.28], [1.96, 8.62, 44.15], [1.14, 6.54, 43.85], [5.15, 1.97, 43.78], [7.23, 7.65, 43.58], [0.14, 3.82, 43.24], [4.24, 6.08, 43.08], [0.28, 0.43, 42.93], [6.54, 3.6, 42.96], [1.05, 2.49, 43.04], [5.42, 7.82, 42.34], [0.84, 4.9, 42.25], [6.25, 0.75, 42.09], [4.12, 2.44, 41.86], [1.55, 7.41, 41.7], [4.94, 4.49, 41.61], [1.34, 0.7, 40.92], [3.82, 8.7, 40.98], [2.11, 2.76, 41.02], [6.12, 6.22, 40.87], [2.25, 8.49, 40.72], [3.13, 4.66, 40.37], [5.21, 1.22, 40.16], [1.25, 5.77, 40.1], [0.43, 3.69, 39.8], [5.71, 3.56, 39.67], [6.19, 8.41, 39.5], [6.09, 6.82, 39.36], [1.96, 7.92, 39.21], [3.29, 2.11, 39.09], [7.14, 3.21, 38.93], [7.03, 1.61, 38.79], [7.52, 6.46, 38.63], [4.82, 6.34, 38.5], [4.0, 4.26, 38.19], [0.04, 8.81, 38.12], [2.12, 5.37, 37.92], [3.0, 1.54, 37.58], [7.11, 3.8, 37.42], [3.14, 7.27, 37.28], [1.43, 1.32, 37.31], [3.91, 0.21, 37.38], [0.31, 5.54, 36.68], [3.71, 2.62, 36.59], [1.14, 7.59, 36.43], [6.97, 0.2, 36.21], [4.35, 5.19, 36.06], [7.85, 2.21, 35.97], [4.19, 7.61, 35.23], [6.67, 6.45, 35.36], [4.94, 0.58, 35.4], [1.09, 3.94, 35.19], [5.1, 6.27, 35.09], [5.98, 2.51, 34.79], [0.07, 8.07, 34.43], [4.06, 3.55, 34.46], [3.3, 1.46, 33.96], [0.63, 1.3, 34.0], [1.21, 6.19, 33.92], [1.05, 4.61, 33.7], [4.82, 5.66, 33.59], [6.08, 0.05, 33.58], [2.0, 1.0, 33.11], [1.85, 8.51, 32.91], [2.46, 4.27, 32.93], [7.73, 4.13, 32.85], [6.8, 2.1, 32.74], [3.04, 6.68, 32.49], [5.04, 3.26, 32.25], [5.95, 8.48, 32.09], [1.84, 1.73, 31.65], [6.12, 5.27, 31.71], [4.47, 8.06, 31.68], [6.97, 7.23, 32.24], [3.26, 3.4, 31.05], [6.58, 0.54, 31.16], [4.16, 5.42, 30.75]], "largest_force_eV_per_A": 0.041}, "notes_on_the_results": {"warnings": ["In the slab of Y₂SiO₅, the elements' potentials have shifted from the bulk's by amounts that differ by 0.25 eV, and their mean places its edges.", "Y₂SiO₅'s bare levels, and so the dipole, are those of its partly filled plane, and may be far from a real surface's. So may the line-up, where the crystals hardly bond."]}, "run_times": ["structure search with the learned potential PET-MAD and D3 (176 atoms): 674 s on 16 vCPUs (AMD EPYC).", "r²SCAN+rVV10 potentials and edges of a bulk crystal in our DFT code, 2 runs (8 to 32 atoms): 6 to 22 s each on 16 vCPUs (AMD EPYC, Intel Xeon).", "HSE06 band edges of a bulk crystal in our DFT code (8 atoms): 32 s on 16 vCPUs (Intel Xeon).", "HSE06 band edges of a bulk crystal in our DFT code (32 atoms): 7 s on 60 vCPUs (AMD EPYC).", "r²SCAN+rVV10 relaxation of a slab in our DFT code, 3 runs (48 to 176 atoms): 134 to 311 s each on 16 vCPUs (AMD EPYC, Intel Xeon).", "r²SCAN+rVV10 single point of a slab in our DFT code, 3 runs (48 to 176 atoms): 60 to 446 s each on 16 vCPUs (AMD EPYC, Intel Xeon)."]}